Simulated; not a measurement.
{"formula": "Y6PTe5", "space_group": "C2/m", "property": "orbital make-up of the electronic states", "method": {"name": "r²SCAN+rVV10, with Löwdin's projections of the states", "program": "our DFT code", "known_error": "In our tests on 61 crystals, our DFT code and VASP agreed within 0.05 eV on a centre and 1 point on a share nine times in ten, but another choice of orbitals often changes a share by 10 to 60% of itself, and typically moves a centre by 0.1 eV, or by 0.3 for an early metal's d and 0.7 for a metal's p."}, "notes": ["Our DFT code projects the states on free atoms' orbitals, made orthogonal by Löwdin's method, and our own script averages over energy, so counts and shares are approximate.", "A shell's centre is the mean energy of the middle 80% of its filled states, over all its element's atoms, and its marks are the means around their 10% and 90% points. Its count includes its share of the bonds, so a formally empty shell has one too.", "Energies are from the Fermi level, and states are counted down to −17 eV. A shell may have gaps between its marks, so its centre is a mean and needn't be a level. Weight in a distant band can pull a mark far out, and the centre too.", "Densities of states are of both spins, and are converged to about 5%, except beside narrow peaks and in dips. Those at the Fermi level are averaged over about 0.1 eV, so beside a steep edge they take in its tail.", "The rest of the states lies in shells that aren't named, such as most elements' outer s, or in no orbital, as between the atoms. Most metals' empty p shells aren't projected on, so their neighbours' counts and shares take in part of that weight.", "The d shell of Y is wide enough to take in part of the neighbours' states, so its weight in the filled states and at the Fermi level can be too high.", "These states are calculated without spin–orbit coupling, which would split Te 5p."], "structure": {"cell": {"a": 7.452, "b": 12.901, "c": 7.423, "beta": 109.39}, "sites": [["Y", "4i", 0.218, 0, 0.7676], ["Y", "8j", 0.2225, 0.1487, 0.2248], ["P", "2a", 0, 0, 0], ["Te", "2d", 0, 0.5, 0.5], ["Te", "4g", 0, 0.3354, 0], ["Te", "4h", 0, 0.1766, 0.5]], "relaxed_in": "r²SCAN+rVV10", "starting_structure": "a guess, made by putting other elements into another crystal's structure, and relaxing or resizing it with learned potentials"}, "values": {"filled_shells": {"Y 4d": {"electrons_per_atom": 2.2, "centre_eV": null, "lower_mark_eV": null, "upper_mark_eV": -0.2}, "P 3p": {"electrons_per_atom": 3.8, "centre_eV": -3.62, "lower_mark_eV": -4.8, "upper_mark_eV": -3.2}, "Te 5s": {"electrons_per_atom": 1.6, "centre_eV": -12.6, "lower_mark_eV": -13.0, "upper_mark_eV": -12.2}, "Te 5p": {"electrons_per_atom": 4.6, "centre_eV": -4.24, "lower_mark_eV": -5.5, "upper_mark_eV": -3.1}}, "states_at_the_fermi_level_per_eV_per_atom": 0.48, "mean_states_per_eV_per_atom_in_ranges_from_the_fermi_level": {"−1.5 to 0 eV": 0.28, "−0.3 to 0 eV": 0.54, "0 to 0.3 eV": 0.32, "0 to 1.5 eV": 0.61}, "shares_at_the_fermi_level_percent": {"Y 4d": 88, "Te 5p": 5, "the rest": 6}, "states_at_the_fermi_level_per_eV_per_atom_of_its_element": {"Y 4d": 0.85, "P 3p": 0.021, "Te 5s": 0.003, "Te 5p": 0.06}}, "ground_state": {"method": "r²SCAN+rVV10", "program": "our DFT code", "energy_above_hull_meV_per_atom": 0, "magnetic_order": "none"}, "notes_on_the_results": {"notes": ["Part of Y 4d lies far down, among the s bands, which pull its lower mark down to −9.0 eV, and can pull its centre too, which comes out at −3.15 eV, so neither is given as a value.", "Within 1.5 eV of the Fermi level the density of states, per eV and atom and averaged over about 0.1 eV, is highest (1.11) at +1.45 eV. Unaveraged, it is under 0.002, as in a gap or a very light band, from about −2.21 to −1.46 eV."]}, "run_times": {"this_property": ["Our DFT code, r²SCAN+rVV10 single point with density of states (12 atoms, 180 k-points, 1,210-point k-mesh for the density of states): 52 s on 16 vCPUs (AMD EPYC)."]}}